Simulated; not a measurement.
{"formula": "Co4GaS8", "space_group": "F-43m", "property": "magnetic ground state among collinear orders", "method": {"name": "r²SCAN", "program": "dft", "known_error": "On metals of V to Ni other than oxides and halides in our tests, it told rightly whether a magnet has a net moment or is an antiferromagnet in 82 of 96, made strong magnets' net moments 14% too large on average, and gave moments to 13 of 22 that have no magnetic order. Its competing phases and elements may have used any of our builds. Put on one zero, their energies agreed within 0.13 meV per atom in nine of ten, but about one magnetic run in fifty ended in another state."}, "notes": ["The moments are spins alone, and a site's is that within a sphere whose radius is about 0.4 of its atom's shortest bond.", "A label such as S1 counts that element's sites, in the structure's order.", "Moments that are too large can reverse the polarisation's sign, as they do in iron.", "In our tests r²SCAN made most magnetic metals' net moments too large, a few by over half. A weak moment can be several times too large, and even a large one may not be real."], "caution": "Some of these results are doubtful; see the notes after them.", "values": {"magnetic_order": "ferromagnetic", "kind_of_order_is_decided_in_this_method": false, "net_moment_μB_per_formula_unit": 0.97, "magnetisation_T": 0.052, "site_moments_μB": {"Co": 0.12, "S1": 0.05, "S2": 0.04}, "spin_polarisation_at_fermi_level_percent": -56, "list_of_orders": [{"order": "parallel spins", "energy_meV_per_magnetic_atom": 0}, {"order": "no moments", "energy_meV_per_magnetic_atom": 3.2}]}, "structure": {"cell": {"a": 9.529}, "sites": [["Co", "16e", 0.3793, 0.3793, 0.3793], ["Ga", "4a", 0, 0, 0], ["S", "16e", 0.1383, 0.1383, 0.1383], ["S", "16e", 0.6109, 0.6109, 0.6109]], "relaxed_in": "r²SCAN", "starting_structure": "a guess, made by putting other elements into a structure that a learned potential had relaxed, and scaling its cell"}, "ground_state": {"method": "r²SCAN", "program": "dft", "energy_above_hull_meV_per_atom": 42}, "notes_on_the_results": {"notes": ["By their coarse meshes of k-points, the list's energies can be several meV off.", "The polarisation is averaged over about 0.1 eV, and is negative since it favours the minority spin.", "The magnetic order is undecided, since the lowest states are too close to rank with confidence. One of them has no moments, and the values are for another. DFT often gives a metal weak moments that the real one lacks, so this one's may not be real.", "This is the lowest state found from 11 collinear starts. The list's distances and energies, per Co, are from rougher runs with fewer k-points, on the structure relaxed from parallel spins. With the full k-points, and relaxed only where that promised a gain, the best other state lies 3.9 meV per Co higher.", "The ground state's Fermi level lies less than 0.1 eV below a gap of about 0.8 eV, with 1 hole between them for every 13 atoms. The majority spin has a gap of 0.96 eV, with the Fermi level within 0.05 eV of its lower edge."]}}